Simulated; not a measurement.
{"material": "Fm-3m Co(111) on R-3c Ga₂O₃(0001)", "family": "metals on semiconductors and insulators", "design": {"substrate": "Ga2O3 R-3c", "film": "Co Fm-3m", "fit": 1}, "method": "One abrupt interface between two stoichiometric slabs in vacuum, at 0 K, with the film strained to the substrate. Indices are on the axes of each space group's standard setting. Each crystal was relaxed beforehand in r²SCAN+rVV10 in VASP. The learned potential PET-MAD ranked its faces and endings, and with D3 chose the arrangement, and but for magnetic metals and some other magnets set the film's thinning and inner displacements and each slab's far face, which DFT holds as they are. r²SCAN+rVV10 in our DFT code (PAW, 480 eV, dipole correction) relaxed up to 6 Å on each side of the interface, and the same atoms of each slab alone, for up to three pairs of endings. The values are those of the pair with the highest work of separation less the cost of its two cuts, which is the potential's less what the bare slabs gain in DFT. Band edges are those of the unstrained bulk crystals in HSE06, plus any spin–orbit shift from r²SCAN in VASP, lined up by the atoms' potentials in each slab's middle, and followed to the interface along any field there.", "check_against_measurements": {"summary": "The barriers were compared with published measurements on 249 pairs, whatever face was measured and with a pair's two barriers related by its measured gap, and were 0.45 eV off for electrons and 0.53 for holes (root mean square), with the largest misses on wide gaps. Their differences between two substrates under one metal beat predicting none, though for electrons only narrowly without the gaps of over 5 eV, but those between two metals on one substrate didn't: they were 0.44 eV off against 0.38, though 70% of those measured at 0.2 eV or more had the right sign. The works were compared with those of 62 pairs, mostly from liquid drops on ceramics or glass and then raised by 28% (the median by which the solid metals' calculated surface energies exceed their liquids' measured surface tensions), and were 0.76 J/m² too high on average, most of all on nitrides, SiC and diamond, and their differences were worse than predicting none (1.04 against 0.54 J/m²). The dipole is unchecked. Where two metals' barriers were calculated to differ by 0.65 eV or more, the measured difference was typically a third of that, so a ranking of metals is the calculation's, and may not hold in real contacts. The 25 electron barriers that were calculated at 0.6 eV or less, with 1.5 eV or more for holes, were 0.5 eV too low on average. About a fifth of the library was added after this comparison: most of its magnets, ordered alloys and semimetals, every crystal of over 24 atoms, and those with Pr, Nd or a noble gas. Eleven electron barriers with those metals, seven of them Cr's, were then 0.77 eV off, or 0.43 without Cr on BN, which was 2.2 eV too low. Three more were stopped unfinished.", "properties": {"electron barrier": {"bar": "missed, with an error in a change of substrate of 0.63 eV, against a bar of 0.40 and 1.31 for predicting no change", "least_change_taken_as_resolved": "0.65 eV"}, "hole barrier": {"bar": "missed, with an error in a change of substrate of 0.80 eV, against a bar of 0.40 and 1.71 for predicting no change", "least_change_taken_as_resolved": "0.8 eV"}}, "failed": {"a barrier's change between two metals on one substrate": "an error of 0.44 eV, against a bar of 0.40 and 0.38 for predicting no change", "work of separation": "an error in a change of 1.04 J/m², against a bar of 0.45 and 0.54 for predicting no change"}}, "known_limit": "Against measurements of liquid metals on crystals with a gap, this method's works of separation did worse than predicting no change. They are those of ideal, clean faces, and can be many times the measured ones, above all on diamond, SiC and nitrides. Our DFT code often warns that a k-mesh, which is shifted off Γ, lacks the crystal's symmetry. For 107 bulk crystals with that warning, the HSE06 gaps were within 0.1 eV of VASP's. Its effect on the slabs is untested.", "warnings": ["Nothing tests how far the two crystals would react in time, or whether this interface could be grown. Other faces, endings or oxygen contents can give very different values."], "substrate": {"formula": "Ga2O3", "space_group": "R-3c", "lattice_lengths_A": [4.985, 4.985, 13.421], "face": "(0001)", "cells_in_the_ending": 1, "outer_planes_before_relaxing": "Ga, O₃ at 0.8 Å, Ga at 1.6 Å, Ga at 2.2 Å", "on_the_relaxed_bare_face": "each element's outermost atom lies at a depth of 0.0 Å for Ga and 0.1 Å for O", "hse06_gap_eV": 4.63, "r2scan_rvv10_gap_without_spin_orbit_coupling_eV": 3.53, "spin_orbit_coupling_included": true, "bare_ionisation_energy_eV": 7.95, "bare_electron_affinity_eV": 3.31}, "film": {"formula": "Co", "space_group": "Fm-3m", "lattice_lengths_A": [3.502, 3.502, 3.502], "face": "(111)", "cells_in_the_ending": 1, "outer_planes_before_relaxing": "Co, Co at 2.0 Å", "note": "The lattice lengths are the unstrained crystal's, and the bare levels the strained film's.", "bare_work_function_eV": 5.16}, "fit": "4 cells of Co(111) on 1 of Ga₂O₃(0001), with [1-10] along [1-210], in 21.5 Å² and 64 atoms; the film is strained by +0.7% and +0.7% in the plane and −0.7% along its normal", "values": {"electron_barrier_eV": 1.74, "hole_barrier_eV": 2.9, "work_of_separation_J_per_m2": 1.34, "shortest_distance_across_A": 2.52, "interface_dipole_eV": 0.1}, "standard_errors": {}, "definitions": {"electron_barrier_eV": "The substrate's conduction edge less the Fermi level.", "hole_barrier_eV": "The Fermi level less the substrate's valence edge.", "work_of_separation_J_per_m2": "The energy to part the interface into two relaxed slabs, with the film still strained.", "shortest_distance_across_A": "The shortest distance between an atom of the substrate and one of the film.", "interface_dipole_eV": "How far joining raises the film's levels against the substrate's, from where a common vacuum level puts them."}, "search": ["the learned potential PET-MAD, with D3's dispersion, relaxed 32 placings, and has a work of separation of 1.53 J/m² for this one", "Ga₂O₃ ends, before relaxing and in one cell of its face, in Ga, O₃ at 0.8 Å, Ga at 1.6 Å, Ga at 2.2 Å", "the potential has no spin, and was given Ni in place of Co", "in the search, ferromagnetic Co kept its bulk's structure throughout"], "other_endings": [], "bonding": "shortest distance across 2.52 Å (Co–Ga, the film's atom first); contacts within 1.17 times their covalent radii and 0.7 Å of both atoms' shortest: Co–Ga 13.9 per nm² at 2.52–2.53 Å", "structure": {"cell_A": [[4.985, 0.0, 0.0], [-2.493, 4.318, 0.0], [0.0, 0.0, 43.2]], "symbols": "Ga O O O Ga Ga O O O Ga Ga O O O Ga Ga O O O Ga Ga O O O Ga Ga O O O Ga Ga O O O Ga Ga O O O Ga Co Co Co Co Co Co Co Co Co Co Co Co Co Co Co Co Co Co Co Co Co Co Co Co", "substrate_atoms": 40, "positions_from_the_learned_potential_A": [[-0.0, 2.88, 7.48], [1.77, 2.94, 7.61], [1.55, 0.06, 7.61], [4.15, 1.32, 7.61], [2.49, 1.44, 8.5], [4.98, 0.0, 8.85], [3.26, 2.78, 9.85], [0.95, 1.43, 9.85], [3.27, 0.11, 9.85], [-0.0, 2.88, 10.71], [2.49, 1.44, 11.27], [-0.76, 1.57, 12.1], [1.51, 2.88, 12.1], [-0.76, 4.19, 12.1], [2.49, 4.32, 12.92], [-0.0, 2.88, 13.51], [0.76, 1.31, 14.34], [0.98, 4.32, 14.34], [3.25, 3.01, 14.34], [2.49, 1.44, 15.16], [2.49, 4.32, 15.75], [1.74, 0.13, 16.57], [4.01, 1.44, 16.57], [1.74, 2.75, 16.57], [-0.0, 2.88, 17.4], [2.49, 1.44, 17.99], [0.76, 4.19, 18.81], [-1.51, 2.88, 18.81], [0.76, 1.57, 18.81], [0.0, 0.0, 19.61], [0.0, 2.88, 20.21], [1.73, 2.98, 21.06], [1.54, 0.01, 21.06], [4.21, 1.33, 21.06], [2.49, 1.44, 22.02], [-2.49, 4.32, 22.37], [3.21, 2.81, 23.3], [0.95, 1.37, 23.3], [3.32, 0.14, 23.3], [0.0, 2.88, 23.7], [3.74, 0.74, 35.72], [-0.0, 1.46, 33.72], [-1.25, 2.18, 31.71], [3.74, 0.74, 29.7], [-0.0, 1.46, 27.69], [-1.25, 2.18, 25.69], [1.25, 0.74, 35.72], [2.49, 1.46, 33.72], [1.25, 2.18, 31.71], [1.25, 0.74, 29.7], [2.49, 1.46, 27.69], [1.25, 2.18, 25.69], [2.49, 2.9, 35.72], [-1.25, 3.62, 33.72], [-0.0, 0.02, 31.71], [2.49, 2.9, 29.7], [-1.25, 3.62, 27.69], [-0.0, 0.02, 25.69], [-0.0, 2.9, 35.72], [1.25, 3.62, 33.72], [2.49, 0.02, 31.71], [-0.0, 2.9, 29.7], [1.25, 3.62, 27.69], [2.49, 0.02, 25.69]], "relaxed_positions_A": [[-0.0, 2.88, 7.48], [1.77, 2.94, 7.61], [1.55, 0.06, 7.61], [4.15, 1.32, 7.61], [2.49, 1.44, 8.5], [4.98, 0.0, 8.85], [3.26, 2.78, 9.85], [0.95, 1.43, 9.85], [3.27, 0.11, 9.85], [-0.0, 2.88, 10.71], [2.49, 1.44, 11.27], [-0.76, 1.57, 12.1], [1.51, 2.88, 12.1], [-0.76, 4.19, 12.1], [2.49, 4.32, 12.92], [0.0, 2.88, 13.51], [0.76, 1.31, 14.34], [0.98, 4.32, 14.34], [3.25, 3.01, 14.34], [2.49, 1.44, 15.16], [2.49, 4.32, 15.75], [1.74, 0.13, 16.57], [4.01, 1.44, 16.57], [1.74, 2.75, 16.57], [0.0, 2.88, 17.4], [2.49, 1.44, 17.99], [0.76, 4.19, 18.8], [-1.51, 2.88, 18.8], [0.75, 1.57, 18.8], [-0.0, 0.0, 19.61], [-0.0, 2.88, 20.22], [1.74, 2.98, 21.05], [1.54, 0.01, 21.05], [4.21, 1.32, 21.04], [2.49, 1.44, 22.02], [-2.49, 4.32, 22.37], [3.21, 2.81, 23.28], [0.94, 1.38, 23.28], [3.32, 0.13, 23.29], [-0.0, 2.88, 23.73], [3.75, 0.73, 35.77], [0.01, 1.45, 33.76], [-1.24, 2.17, 31.75], [3.74, 0.73, 29.75], [-0.01, 1.46, 27.72], [-1.3, 2.23, 25.79], [1.25, 0.73, 35.77], [2.5, 1.45, 33.76], [1.25, 2.17, 31.75], [1.25, 0.74, 29.75], [2.49, 1.46, 27.71], [1.23, 2.11, 25.79], [2.5, 2.89, 35.77], [-1.24, 3.61, 33.76], [0.01, 0.01, 31.75], [2.5, 2.9, 29.75], [-1.25, 3.62, 27.71], [-0.0, 0.02, 25.79], [0.01, 2.89, 35.77], [1.25, 3.61, 33.76], [2.5, 0.01, 31.75], [0.0, 2.89, 29.75], [1.25, 3.61, 27.72], [2.56, 0.03, 25.78]], "largest_force_eV_per_A": 0.054}, "run_times": ["structure search with the learned potential PET-MAD and D3 (64 atoms): 172 s on 16 vCPUs (Intel Xeon).", "r²SCAN+rVV10 potentials and edges of a bulk crystal in our DFT code (10 atoms): 5 s on 16 vCPUs (AMD EPYC).", "HSE06 band edges of a bulk crystal in our DFT code (10 atoms): 7 s on 16 vCPUs (AMD EPYC).", "r²SCAN+rVV10 relaxation of a slab in our DFT code, 3 runs (24 to 64 atoms): 40 to 343 s each on 16 vCPUs (AMD EPYC, Intel Xeon).", "r²SCAN+rVV10 single point of a slab in our DFT code, 3 runs (24 to 64 atoms): 31 to 318 s each on 16 vCPUs (AMD EPYC)."]}